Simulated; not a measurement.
{"formula": "ScRu2Si2", "space_group": "Pbcm", "property": "altermagnetism and spin splitting", "method": {"name": "r²SCAN", "program": "dft", "known_error": "Its classing of a given order agreed with a second analysis for all 137 antiferromagnets in our tests, so it is as sure as the calculated order and structure."}, "notes": ["The remaining notes are on the crystal's structure and ground state.", "r²SCAN can give a metal moments that are too large, or that the real one lacks, and can choose the wrong order."], "caution": "The crystal's structure or ground state is in some doubt; see the notes after the results.", "values": {"is_altermagnet": false, "largest_spin_moment_within_a_sphere_μB": 0.66}, "structure": {"cell": {"a": 7.642, "b": 7.327, "c": 5.22}, "sites": [["Sc", "4d", 0.2447, 0.0958, 0.25], ["Ru", "4c", 0.8854, 0.25, 0], ["Ru", "4d", 0.3834, 0.4886, 0.25], ["Si", "4c", 0.542, 0.25, 0], ["Si", "4d", 0.0816, 0.4484, 0.25]], "relaxed_in": "r²SCAN", "starting_structure": "a guess, made by putting other elements into another crystal's structure, and relaxing or resizing it with learned potentials"}, "ground_state": {"method": "r²SCAN", "program": "dft", "energy_above_hull_meV_per_atom": 14, "magnetic_order": "antiferromagnetic"}, "notes_on_the_results": {"notes": ["In the calculated order, spins are parallel out to 2.61 Å, and opposed in all of the Ru1–Ru1 pairs at 4.06 Å and in all at 4.83 Å. An element's sites are numbered as they come in the structure. The real crystal's pattern can be another.", "It isn't an altermagnet, since an inversion takes one spin's atoms to the other's, which makes the two spins' bands the same at every k-point. None of the orders that were searched is one.", "The remaining notes are on the crystal's structure and ground state.", "The ground state leaves out spin–orbit coupling, which is strong on Ru, and can change or remove the moments, and with them the order and any gap."]}}